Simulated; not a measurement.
{"material": "Fm-3m ScSe(100) on Pnma Sr₂Ge(100)", "family": "metals on semiconductors and insulators", "design": {"substrate": "Sr2Ge", "film": "ScSe", "fit": 1}, "method": "One abrupt interface between two stoichiometric slabs in vacuum, at 0 K, with the film strained to the substrate. Indices are on the axes of each space group's standard setting. Each crystal was relaxed beforehand in r²SCAN+rVV10 in VASP. The learned potential PET-MAD ranked its faces and endings, and with D3 chose the arrangement, and but for magnetic metals and some other magnets set the film's thinning and inner displacements and each slab's far face, which DFT holds as they are. r²SCAN+rVV10 in our DFT code (PAW, 480 eV, dipole correction) relaxed up to 6 Å on each side of the interface, and the same atoms of each slab alone, for up to three pairs of endings. The values are those of the pair with the highest work of separation less the cost of its two cuts, which is the potential's less what the bare slabs gain in DFT. Band edges are those of the unstrained bulk crystals in HSE06, plus any spin–orbit shift from r²SCAN in VASP, lined up by the atoms' potentials in each slab's middle, and followed to the interface along any field there.", "check_against_measurements": {"summary": "The barriers were compared with published measurements on 249 pairs, whatever face was measured and with a pair's two barriers related by its measured gap, and were 0.45 eV off for electrons and 0.53 for holes (root mean square), with the largest misses on wide gaps. Their differences between two substrates under one metal beat predicting none, though for electrons only narrowly without the gaps of over 5 eV, but those between two metals on one substrate didn't: they were 0.44 eV off against 0.38, though 70% of those measured at 0.2 eV or more had the right sign. The works were compared with those of 62 pairs, mostly from liquid drops on ceramics or glass and then raised by 28% (the median by which the solid metals' calculated surface energies exceed their liquids' measured surface tensions), and were 0.76 J/m² too high on average, most of all on nitrides, SiC and diamond, and their differences were worse than predicting none (1.04 against 0.54 J/m²). The dipole is unchecked. Where two metals' barriers were calculated to differ by 0.65 eV or more, the measured difference was typically a third of that, so a ranking of metals is the calculation's, and may not hold in real contacts. The 25 electron barriers that were calculated at 0.6 eV or less, with 1.5 eV or more for holes, were 0.5 eV too low on average. About a fifth of the library was added after this comparison: most of its magnets, ordered alloys and semimetals, every crystal of over 24 atoms, and those with Pr, Nd or a noble gas. Eleven electron barriers with those metals, seven of them Cr's, were then 0.77 eV off, or 0.43 without Cr on BN, which was 2.2 eV too low. Three more were stopped unfinished.", "properties": {"electron barrier": {"bar": "missed, with an error in a change of substrate of 0.63 eV, against a bar of 0.40 and 1.31 for predicting no change", "least_change_taken_as_resolved": "0.65 eV"}, "hole barrier": {"bar": "missed, with an error in a change of substrate of 0.80 eV, against a bar of 0.40 and 1.71 for predicting no change", "least_change_taken_as_resolved": "0.8 eV"}}, "failed": {"a barrier's change between two metals on one substrate": "an error of 0.44 eV, against a bar of 0.40 and 0.38 for predicting no change", "work of separation": "an error in a change of 1.04 J/m², against a bar of 0.45 and 0.54 for predicting no change"}}, "known_limit": "Against measurements of liquid metals on crystals with a gap, this method's works of separation did worse than predicting no change. They are those of ideal, clean faces, and can be many times the measured ones, above all on diamond, SiC and nitrides.", "warnings": ["Nothing tests how far the two crystals would react in time, or whether this interface could be grown. Other faces, endings or oxygen contents can give very different values."], "caution": "Some of these results are doubtful; see the notes after them.", "substrate": {"formula": "Sr2Ge", "space_group": "Pnma", "lattice_lengths_A": [8.11, 5.14, 9.569], "face": "(100)", "cells_in_the_ending": 1, "outer_planes_before_relaxing": "Sr, Sr at 1.1 Å, Ge₂ at 1.9 Å, Sr at 2.7 Å", "on_the_relaxed_bare_face": "each element's outermost atom lies at a depth of 0.0 Å for Sr and 1.2 Å for Ge", "hse06_gap_eV": 0.78, "r2scan_rvv10_gap_without_spin_orbit_coupling_eV": 0.64, "spin_orbit_coupling_included": true, "bare_ionisation_energy_eV": 2.41, "bare_electron_affinity_eV": 1.63}, "film": {"formula": "ScSe", "space_group": "Fm-3m", "lattice_lengths_A": [5.454, 5.454, 5.454], "face": "(100)", "cells_in_the_ending": 1, "outer_planes_before_relaxing": "ScSe, ScSe at 2.7 Å", "on_the_relaxed_bare_face": "each element's outermost atom lies at a depth of 0.0 Å for Se and 0.4 Å for Sc", "note": "The lattice lengths are the unstrained crystal's, and the bare levels the strained film's.", "bare_work_function_eV": 3.03}, "fit": "10 cells of ScSe(100) on 3 of Sr₂Ge(100), with [001] along [011], in 147.6 Å² and 208 atoms; the film is strained by +2.8% and −3.5% in the plane and +0.3% along its normal", "values": {"electron_barrier_eV": 0.62, "hole_barrier_eV": 0.16, "work_of_separation_J_per_m2": 0.55, "shortest_distance_across_A": 3.0, "interface_dipole_eV": 0.78}, "standard_errors": {"electron_barrier_eV": 0.2, "hole_barrier_eV": 0.2, "interface_dipole_eV": 0.2}, "definitions": {"electron_barrier_eV": "The substrate's conduction edge less the Fermi level.", "hole_barrier_eV": "The Fermi level less the substrate's valence edge.", "work_of_separation_J_per_m2": "The energy to part the interface into two relaxed slabs, with the film still strained.", "shortest_distance_across_A": "The shortest distance between an atom of the substrate and one of the film.", "interface_dipole_eV": "How far joining raises the film's levels against the substrate's, from where a common vacuum level puts them.", "standard_errors": "Rough allowances for tied endings, a field in a slab, charge in r²SCAN's bands or a semimetal's gap on the k-mesh. They aren't statistical, and leave out the method's own error."}, "search": ["the learned potential PET-MAD, with D3's dispersion, relaxed 32 placings, and has a work of separation of 0.57 J/m² for this one", "Sr₂Ge ends, before relaxing and in one cell of its face, in Sr, Sr at 1.1 Å, Ge₂ at 1.9 Å, Sr at 2.7 Å", "ScSe ends, before relaxing and in one cell of its face, in ScSe, ScSe at 2.7 Å"], "other_endings": [], "bonding": "shortest distance across 3.00 Å (Se–Sr, the film's atom first); contacts within 1.17 times their covalent radii and 0.7 Å of both atoms' shortest: Se–Sr 6.8 per nm² at 3.00–3.55 Å, Sc–Sr 4.1 per nm² at 3.54–4.04 Å", "structure": {"cell_A": [[5.14, 9.569, 0.0], [-10.28, 9.569, 0.0], [0.0, 0.0, 50.4]], "symbols": "Sr Sr Ge Ge Sr Sr Sr Sr Ge Ge Sr Sr Sr Sr Ge Ge Sr Sr Sr Sr Ge Ge Sr Sr Sr Sr Ge Ge Sr Sr Sr Sr Ge Ge Sr Sr Sr Sr Ge Ge Sr Sr Sr Sr Ge Ge Sr Sr Sr Sr Ge Ge Sr Sr Sr Sr Ge Ge Sr Sr Sr Sr Ge Ge Sr Sr Sr Sr Ge Ge Sr Sr Sr Sr Ge Ge Sr Sr Sr Sr Ge Ge Sr Sr Sr Sr Ge Ge Sr Sr Sr Sr Ge Ge Sr Sr Sr Sr Ge Ge Sr Sr Sr Sr Ge Ge Sr Sr Sc Se Sc Se Sc Se Sc Se Sc Se Sc Se Sc Se Sc Se Sc Se Sc Se Sc Se Sc Se Sc Se Sc Se Sc Se Sc Se Sc Se Sc Se Sc Se Sc Se Sc Se Sc Se Sc Se Sc Se Sc Se Sc Se Sc Se Sc Se Sc Se Sc Se Sc Se Sc Se Sc Se Sc Se Sc Se Sc Se Sc Se Sc Se Sc Se Sc Se Sc Se Sc Se Sc Se Sc Se Sc Se Sc Se Sc Se Sc Se Sc Se Sc Se", "substrate_atoms": 108, "positions_from_the_learned_potential_A": [[-3.85, 17.3, 6.61], [-3.86, 13.35, 7.09], [-1.28, 15.43, 7.84], [-3.85, 10.55, 8.31], [-6.42, 9.0, 8.96], [-1.28, 12.68, 9.94], [-3.85, 16.04, 10.3], [-3.86, 10.32, 11.46], [-6.43, 8.6, 12.16], [-3.86, 13.38, 12.22], [-1.29, 15.11, 12.99], [-1.29, 11.25, 14.07], [-3.86, 17.46, 14.37], [-3.86, 13.6, 15.45], [-1.29, 15.33, 16.22], [-3.86, 10.54, 16.28], [-6.43, 8.82, 17.04], [-1.29, 12.68, 18.13], [-3.86, 16.03, 18.43], [-3.86, 10.32, 19.51], [-6.43, 8.6, 20.27], [-3.86, 13.38, 20.33], [-1.29, 15.11, 21.1], [-1.29, 11.25, 22.18], [-3.86, 17.46, 22.48], [-3.86, 13.6, 23.56], [-1.29, 15.33, 24.33], [-3.86, 10.54, 24.39], [-6.42, 8.82, 25.12], [-1.26, 12.74, 26.28], [-3.9, 16.0, 26.63], [-3.8, 10.16, 27.61], [-6.41, 8.66, 28.24], [-3.83, 13.33, 28.52], [-1.27, 15.53, 29.56], [-1.32, 11.72, 29.94], [1.29, 7.73, 6.61], [1.28, 3.78, 7.09], [-6.42, 15.43, 7.84], [-8.99, 10.55, 8.31], [3.86, 9.0, 8.96], [-6.42, 12.68, 9.94], [1.29, 6.47, 10.3], [-9.0, 10.32, 11.46], [3.86, 8.6, 12.16], [1.29, 3.81, 12.22], [-6.43, 15.11, 12.99], [-6.43, 11.25, 14.07], [1.29, 7.89, 14.37], [1.29, 4.03, 15.45], [-6.43, 15.33, 16.22], [-9.0, 10.54, 16.28], [3.86, 8.82, 17.04], [-6.43, 12.68, 18.13], [1.29, 6.46, 18.43], [-9.0, 10.32, 19.51], [3.86, 8.6, 20.27], [1.29, 3.81, 20.33], [-6.43, 15.11, 21.1], [-6.43, 11.25, 22.18], [1.29, 7.89, 22.48], [1.29, 4.03, 23.56], [-6.43, 15.33, 24.33], [-9.0, 10.54, 24.39], [3.83, 8.81, 25.12], [-6.41, 12.69, 26.27], [1.3, 6.42, 26.77], [-9.03, 10.12, 27.6], [3.84, 8.48, 28.25], [1.27, 3.65, 28.68], [-6.34, 15.27, 29.66], [-6.41, 11.42, 29.85], [-3.85, 7.73, 6.61], [-3.86, 3.78, 7.09], [-1.28, 5.86, 7.84], [1.29, 10.55, 8.31], [-1.28, 9.0, 8.96], [-1.28, 3.12, 9.94], [-3.85, 6.47, 10.3], [1.28, 10.32, 11.46], [-1.29, 8.6, 12.16], [-3.86, 3.81, 12.22], [-1.29, 5.54, 12.99], [-1.29, 1.68, 14.07], [-3.86, 7.89, 14.37], [-3.86, 4.03, 15.45], [-1.29, 5.76, 16.22], [1.29, 10.54, 16.28], [-1.29, 8.82, 17.04], [-1.29, 3.11, 18.13], [-3.86, 6.46, 18.43], [1.29, 10.32, 19.51], [-1.29, 8.6, 20.27], [-3.86, 3.81, 20.33], [-1.29, 5.54, 21.1], [-1.29, 1.68, 22.18], [-3.86, 7.89, 22.48], [-3.86, 4.03, 23.56], [-1.29, 5.76, 24.33], [1.29, 10.54, 24.39], [-1.26, 8.82, 25.11], [-1.32, 3.16, 26.29], [-3.83, 6.46, 26.62], [1.27, 10.14, 27.68], [-1.27, 8.55, 28.23], [-3.86, 3.79, 28.55], [-1.41, 5.78, 29.62], [-1.21, 1.87, 29.93], [-5.68, 13.16, 43.43], [-6.96, 10.77, 43.79], [-6.96, 10.77, 41.01], [-5.68, 13.16, 40.86], [-5.68, 13.17, 38.21], [-6.96, 10.78, 38.21], [-6.94, 10.78, 35.45], [-5.66, 13.17, 35.58], [-5.61, 13.21, 33.02], [-6.92, 10.78, 32.73], [-1.05, 10.29, 43.43], [-2.34, 7.9, 43.79], [-2.34, 7.9, 41.01], [-1.05, 10.29, 40.86], [-1.05, 10.3, 38.21], [-2.34, 7.91, 38.21], [-2.34, 7.84, 35.34], [-1.07, 10.25, 35.6], [-1.08, 10.11, 33.06], [-2.33, 7.74, 32.51], [-4.65, 9.33, 43.43], [-5.93, 6.94, 43.79], [-5.93, 6.94, 41.01], [-4.65, 9.33, 40.86], [-4.65, 9.34, 38.21], [-5.93, 6.95, 38.21], [-5.96, 6.91, 35.37], [-4.65, 9.3, 35.54], [-4.61, 9.21, 32.95], [-5.97, 6.86, 32.59], [-8.25, 8.38, 43.43], [-4.39, 15.55, 43.79], [-4.39, 15.55, 41.01], [-8.25, 8.38, 40.86], [-8.25, 8.39, 38.21], [-4.39, 15.56, 38.21], [-4.39, 15.58, 35.34], [-8.25, 8.39, 35.53], [-8.24, 8.4, 32.93], [-4.41, 15.63, 32.51], [-0.02, 6.46, 43.43], [-1.31, 4.07, 43.79], [-1.31, 4.07, 41.01], [-0.02, 6.46, 40.86], [-0.02, 6.47, 38.21], [-1.31, 4.08, 38.21], [-1.31, 4.08, 35.35], [-0.01, 6.45, 35.58], [0.05, 6.49, 33.03], [-1.31, 4.06, 32.53], [-3.62, 5.5, 43.43], [0.24, 12.68, 43.79], [0.23, 12.68, 41.01], [-3.62, 5.5, 40.86], [-3.62, 5.52, 38.21], [0.23, 12.69, 38.21], [0.2, 12.65, 35.4], [-3.64, 5.47, 35.54], [-3.68, 5.4, 32.95], [0.12, 12.59, 32.64], [-2.08, 14.12, 43.43], [-3.36, 11.72, 43.79], [-3.36, 11.72, 41.01], [-2.08, 14.12, 40.86], [-2.08, 14.13, 38.21], [-3.36, 11.74, 38.21], [-3.37, 11.69, 35.38], [-2.11, 14.1, 35.58], [-2.18, 14.06, 33.01], [-3.37, 11.62, 32.57], [1.01, 2.63, 43.43], [4.86, 9.81, 43.79], [4.86, 9.81, 41.01], [1.0, 2.63, 40.86], [1.0, 2.64, 38.21], [4.86, 9.82, 38.21], [-0.28, 0.29, 35.39], [1.02, 2.67, 35.51], [1.1, 2.79, 32.89], [-0.25, 0.39, 32.61], [2.55, 11.25, 43.43], [1.26, 8.85, 43.79], [1.26, 8.85, 41.01], [2.55, 11.25, 40.86], [2.55, 11.26, 38.21], [1.26, 8.86, 38.21], [1.26, 8.85, 35.38], [2.54, 11.26, 35.6], [2.45, 11.25, 33.08], [1.26, 8.88, 32.57], [3.58, 7.42, 43.43], [2.29, 5.03, 43.79], [2.29, 5.02, 41.01], [3.57, 7.42, 40.86], [3.57, 7.43, 38.21], [2.29, 5.04, 38.21], [2.33, 5.07, 35.35], [3.59, 7.46, 35.56], [3.59, 7.57, 32.98], [2.38, 5.14, 32.57]], "relaxed_positions_A": [[-3.85, 17.3, 6.61], [-3.86, 13.35, 7.09], [-1.28, 15.43, 7.84], [-3.85, 10.55, 8.31], [-6.42, 9.0, 8.96], [-1.28, 12.68, 9.94], [-3.85, 16.04, 10.3], [-3.86, 10.32, 11.46], [-6.43, 8.6, 12.16], [-3.86, 13.38, 12.22], [-1.29, 15.11, 12.99], [-1.29, 11.25, 14.07], [-3.86, 17.46, 14.37], [-3.86, 13.6, 15.45], [-1.29, 15.33, 16.22], [-3.86, 10.54, 16.28], [-6.43, 8.82, 17.04], [-1.29, 12.68, 18.13], [-3.86, 16.03, 18.43], [-3.86, 10.32, 19.51], [-6.43, 8.6, 20.27], [-3.86, 13.38, 20.33], [-1.29, 15.11, 21.1], [-1.29, 11.25, 22.18], [-3.86, 17.46, 22.48], [-3.86, 13.6, 23.56], [-1.29, 15.33, 24.33], [-3.86, 10.54, 24.39], [-6.42, 8.8, 25.11], [-1.26, 12.74, 26.26], [-3.9, 15.99, 26.68], [-3.79, 10.18, 27.6], [-6.39, 8.67, 28.22], [-3.84, 13.33, 28.6], [-1.22, 15.54, 29.57], [-1.32, 11.72, 29.93], [1.29, 7.73, 6.61], [1.28, 3.78, 7.09], [-6.42, 15.43, 7.84], [-8.99, 10.55, 8.31], [3.86, 9.0, 8.96], [-6.42, 12.68, 9.94], [1.29, 6.47, 10.3], [-9.0, 10.32, 11.46], [3.86, 8.6, 12.16], [1.29, 3.81, 12.22], [-6.43, 15.11, 12.99], [-6.43, 11.25, 14.07], [1.29, 7.89, 14.37], [1.29, 4.03, 15.45], [-6.43, 15.33, 16.22], [-9.0, 10.54, 16.28], [3.86, 8.82, 17.04], [-6.43, 12.68, 18.13], [1.29, 6.46, 18.43], [-9.0, 10.32, 19.51], [3.86, 8.6, 20.27], [1.29, 3.81, 20.33], [-6.43, 15.11, 21.1], [-6.43, 11.25, 22.18], [1.29, 7.89, 22.48], [1.29, 4.03, 23.56], [-6.43, 15.33, 24.33], [-9.0, 10.54, 24.39], [3.83, 8.8, 25.13], [-6.42, 12.69, 26.25], [1.31, 6.43, 26.81], [-9.02, 10.13, 27.58], [3.84, 8.49, 28.26], [1.27, 3.64, 28.68], [-6.35, 15.26, 29.69], [-6.43, 11.42, 29.84], [-3.85, 7.73, 6.61], [-3.86, 3.78, 7.09], [-1.28, 5.86, 7.84], [1.29, 10.55, 8.31], [-1.28, 9.0, 8.96], [-1.28, 3.12, 9.94], [-3.85, 6.47, 10.3], [1.28, 10.32, 11.46], [-1.29, 8.6, 12.16], [-3.86, 3.81, 12.22], [-1.29, 5.54, 12.99], [-1.29, 1.68, 14.07], [-3.86, 7.89, 14.37], [-3.86, 4.03, 15.45], [-1.29, 5.76, 16.22], [1.29, 10.54, 16.28], [-1.29, 8.82, 17.04], [-1.29, 3.11, 18.13], [-3.86, 6.46, 18.43], [1.29, 10.32, 19.51], [-1.29, 8.6, 20.27], [-3.86, 3.81, 20.33], [-1.29, 5.54, 21.1], [-1.29, 1.68, 22.18], [-3.86, 7.89, 22.48], [-3.86, 4.03, 23.56], [-1.29, 5.76, 24.33], [1.29, 10.54, 24.39], [-1.25, 8.81, 25.12], [-1.3, 3.18, 26.29], [-3.83, 6.46, 26.64], [1.29, 10.19, 27.67], [-1.26, 8.6, 28.25], [-3.85, 3.8, 28.58], [-1.42, 5.8, 29.64], [-1.17, 1.87, 29.92], [-5.69, 13.13, 43.49], [-6.97, 10.74, 43.85], [-6.97, 10.74, 41.07], [-5.69, 13.13, 40.92], [-5.69, 13.14, 38.27], [-6.97, 10.75, 38.27], [-6.96, 10.77, 35.45], [-5.68, 13.15, 35.63], [-5.59, 13.19, 33.05], [-6.92, 10.76, 32.73], [-1.06, 10.26, 43.49], [-2.35, 7.87, 43.85], [-2.35, 7.87, 41.07], [-1.06, 10.26, 40.92], [-1.06, 10.27, 38.27], [-2.35, 7.88, 38.27], [-2.35, 7.84, 35.31], [-1.08, 10.24, 35.64], [-1.08, 10.05, 33.07], [-2.34, 7.7, 32.49], [-4.66, 9.3, 43.49], [-5.94, 6.91, 43.85], [-5.94, 6.91, 41.07], [-4.66, 9.31, 40.92], [-4.66, 9.32, 38.27], [-5.95, 6.92, 38.27], [-5.96, 6.9, 35.36], [-4.66, 9.29, 35.59], [-4.6, 9.18, 32.97], [-5.98, 6.84, 32.58], [-8.26, 8.35, 43.49], [-4.4, 15.52, 43.85], [-4.4, 15.52, 41.07], [-8.26, 8.35, 40.92], [-8.26, 8.36, 38.27], [-4.4, 15.54, 38.27], [-4.4, 15.53, 35.32], [-8.26, 8.36, 35.58], [-8.27, 8.38, 32.96], [-4.44, 15.62, 32.49], [-0.03, 6.43, 43.49], [-1.32, 4.04, 43.85], [-1.32, 4.04, 41.07], [-0.03, 6.43, 40.92], [-0.03, 6.45, 38.27], [-1.32, 4.05, 38.27], [-1.32, 4.05, 35.31], [-0.03, 6.43, 35.63], [0.03, 6.46, 33.06], [-1.32, 4.03, 32.5], [-3.63, 5.48, 43.49], [0.22, 12.65, 43.85], [0.22, 12.65, 41.07], [-3.63, 5.48, 40.92], [-3.63, 5.49, 38.27], [0.22, 12.67, 38.27], [0.19, 12.63, 35.39], [-3.65, 5.46, 35.58], [-3.68, 5.36, 32.96], [0.09, 12.57, 32.64], [-2.09, 14.09, 43.49], [-3.37, 11.7, 43.85], [-3.37, 11.7, 41.07], [-2.09, 14.09, 40.92], [-2.09, 14.1, 38.27], [-3.38, 11.71, 38.27], [-3.38, 11.69, 35.37], [-2.1, 14.09, 35.61], [-2.22, 14.06, 33.02], [-3.36, 11.59, 32.57], [1.0, 2.61, 43.49], [4.85, 9.78, 43.85], [4.85, 9.78, 41.07], [0.99, 2.61, 40.92], [0.99, 2.62, 38.27], [4.85, 9.79, 38.27], [-0.28, 0.26, 35.37], [1.01, 2.64, 35.57], [1.09, 2.77, 32.92], [-0.27, 0.37, 32.6], [2.54, 11.22, 43.49], [1.25, 8.83, 43.85], [1.25, 8.83, 41.07], [2.54, 11.22, 40.92], [2.54, 11.23, 38.27], [1.25, 8.84, 38.27], [1.25, 8.84, 35.37], [2.54, 11.23, 35.65], [2.43, 11.23, 33.1], [1.26, 8.85, 32.56], [3.57, 7.39, 43.49], [2.28, 5.0, 43.85], [2.28, 5.0, 41.07], [3.56, 7.39, 40.92], [3.56, 7.4, 38.27], [2.28, 5.01, 38.27], [2.32, 5.03, 35.33], [3.58, 7.43, 35.61], [3.57, 7.55, 33.0], [2.38, 5.11, 32.55]], "largest_force_eV_per_A": 0.019}, "notes_on_the_results": {"warnings": ["The Fermi level has reached r²SCAN's own valence band, whose carriers hold it back, so the barriers are less sure. The edges are read just behind the relaxed atoms."]}, "run_times": ["structure search with the learned potential PET-MAD and D3 (208 atoms): 158 s on 16 vCPUs (AMD EPYC).", "r²SCAN+rVV10 potentials and edges of a bulk crystal in our DFT code (12 atoms): 7 s on 16 vCPUs (AMD EPYC).", "HSE06 band edges of a bulk crystal in our DFT code (12 atoms): 15 s on 16 vCPUs (Intel Xeon).", "r²SCAN+rVV10 relaxation of a slab in our DFT code, 3 runs (100 to 208 atoms): 215 to 2,114 s each on 16 vCPUs (AMD EPYC, Intel Xeon).", "r²SCAN+rVV10 single point of a slab in our DFT code (208 atoms): 523 s on 60 vCPUs (Intel Xeon).", "r²SCAN+rVV10 single point of a slab in our DFT code, 2 runs (100 to 108 atoms): 139 to 174 s each on 16 vCPUs (AMD EPYC, Intel Xeon).", "r²SCAN+rVV10 relaxation of a slab in our DFT code, with no result as it stopped with an error: 952 s on 16 vCPUs (AMD EPYC)."]}